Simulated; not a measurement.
{"material": "Pnma PtSi(100) on R-3m Ca₂Pt₃O₈(0001)", "family": "metals on semiconductors and insulators", "design": {"substrate": "Ca2Pt3O8", "film": "PtSi", "fit": 1}, "method": "One abrupt interface between two stoichiometric slabs in vacuum, at 0 K, with the film strained to the substrate. Each crystal was relaxed beforehand in r²SCAN+rVV10 in VASP. The learned potential PET-MAD ranked its faces and endings, and with D3 chose the arrangement, and but for a ferromagnet set the film's thinning and inner displacements and each slab's far face, which DFT holds as they are. r²SCAN+rVV10 in our DFT code (PAW, 480 eV, dipole correction) relaxed up to 6 Å on each side of the interface, and the same atoms of each slab alone, for up to three pairs of endings. The values are those of the pair with the highest work of separation less what its two cuts cost in the potential. Band edges are those of the unstrained bulk crystals in HSE06, plus any spin–orbit shift from r²SCAN in VASP, lined up by the atoms' potentials in each slab's middle, and followed to the interface along any field there.", "check_against_measurements": {"summary": "The barriers were compared with published measurements on 249 pairs, whatever face was measured and with a pair's two barriers related by its measured gap, and were 0.45 eV off for electrons and 0.53 for holes (root mean square), with the largest misses on wide gaps. Their differences between two substrates under one metal beat predicting none, though for electrons only narrowly without the gaps of over 5 eV, but those between two metals on one substrate didn't: they were 0.44 eV off against 0.38, though 70% of those measured at 0.2 eV or more had the right sign. The works were compared with those of 62 pairs, mostly from liquid drops on ceramics or glass and then raised by 28% (the median by which the solid metals' calculated surface energies exceed their liquids' measured surface tensions), and were 0.76 J/m² too high on average, most of all on nitrides, SiC and diamond, and their differences were worse than predicting none (1.04 against 0.54 J/m²). The dipole is unchecked. Where two metals' barriers were calculated to differ by 0.65 eV or more, the measured difference was typically a third of that, so a ranking of metals is the calculation's, and may not hold in real contacts. The 25 electron barriers that were calculated at 0.6 eV or less, with 1.5 eV or more for holes, were 0.5 eV too low on average. About a fifth of the library was added after this comparison: most of its magnets, ordered alloys and semimetals, every crystal of over 24 atoms, and those with Pr, Nd or a noble gas. Eleven electron barriers with those metals, seven of them Cr's, were then 0.77 eV off, or 0.43 without Cr on BN, which was 2.2 eV too low. Three more were stopped unfinished.", "properties": {"electron barrier": {"bar": "missed, with an error in a change of substrate of 0.63 eV, against a bar of 0.40 and 1.31 for predicting no change", "least_change_taken_as_resolved": "0.65 eV"}, "hole barrier": {"bar": "missed, with an error in a change of substrate of 0.80 eV, against a bar of 0.40 and 1.71 for predicting no change", "least_change_taken_as_resolved": "0.8 eV"}}, "failed": {"a barrier's change between two metals on one substrate": "an error of 0.44 eV, against a bar of 0.40 and 0.38 for predicting no change", "work of separation": "an error in a change of 1.04 J/m², against a bar of 0.45 and 0.54 for predicting no change"}}, "known_limit": "Against measurements of liquid metals on crystals with a gap, this method's works of separation did worse than predicting no change. They are those of ideal, clean faces, and can be many times the measured ones, above all on diamond, SiC and nitrides. Our DFT code often warns that a k-mesh, which is shifted off Γ, lacks the crystal's symmetry. For 107 bulk crystals with that warning, the HSE06 gaps were within 0.1 eV of VASP's. Its effect on the slabs is untested.", "warnings": ["Nothing tests whether the two crystals would react, or whether this interface could be grown. Other faces, endings or oxygen contents can give very different values."], "caution": "Some of these results are doubtful; see the notes after them.", "substrate": {"formula": "Ca2Pt3O8", "space_group": "R-3m", "lattice_lengths_A": [6.228, 6.228, 15.309], "face": "(0001)", "cells_in_the_ending": 1, "outer_planes_before_relaxing": "Ca, O₄ at 1.2 Å, Pt₃ at 2.2 Å", "hse06_gap_eV": 2.96, "spin_orbit_coupling_included": true, "bare_ionisation_energy_eV": 5.61, "bare_electron_affinity_eV": 2.65}, "film": {"formula": "PtSi", "space_group": "Pnma", "lattice_lengths_A": [5.611, 3.606, 5.932], "face": "(100)", "cells_in_the_ending": 1, "outer_planes_before_relaxing": "Si, Pt₂ at 1.0 Å, Si at 2.0 Å, Si at 2.8 Å", "bare_work_function_eV": 5.1}, "fit": "3 cells of PtSi(100) on 2 of Ca₂Pt₃O₈(0001), with [001] along [1-210], in 67.2 Å² and 190 atoms; the film is strained by +5.0% and −0.3% in the plane and −2.3% along its normal", "values": {"electron_barrier_eV": 1.21, "hole_barrier_eV": 1.75, "work_of_separation_J_per_m2": 2.41, "shortest_distance_across_A": 1.62, "interface_dipole_eV": 1.24}, "standard_errors": {}, "definitions": {"electron_barrier_eV": "The substrate's conduction edge less the Fermi level.", "hole_barrier_eV": "The Fermi level less the substrate's valence edge.", "work_of_separation_J_per_m2": "The energy to part the interface into two relaxed slabs, with the film still strained.", "shortest_distance_across_A": "The shortest distance between an atom of the substrate and one of the film.", "interface_dipole_eV": "How far joining raises the film's levels against the substrate's, from where a common vacuum level puts them."}, "search": ["the learned potential PET-MAD, with D3's dispersion, relaxed 32 placings, and has a work of separation of 2.51 J/m² for this one", "Ca₂Pt₃O₈ ends, before relaxing and in one cell of its face, in Ca, O₄ at 1.2 Å, Pt₃ at 2.2 Å", "PtSi ends, before relaxing and in one cell of its face, in Si, Pt₂ at 1.0 Å, Si at 2.0 Å, Si at 2.8 Å"], "other_endings": [], "bonding": "shortest distance across 1.62 Å (Si–O, the film's atom first); contacts within 1.17 times their covalent radii and 0.7 Å of both atoms' shortest: Si–O 10.4 per nm² at 1.62–1.91 Å, Pt–Ca 8.9 per nm² at 3.00–3.64 Å, Si–Ca 1.5 per nm² at 3.35 Å", "structure": {"cell_A": [[6.228, 0.0, 0.0], [0.0, 10.786, 0.0], [0.0, 0.0, 51.2]], "symbols": "Ca O O O O Pt Pt Pt O O O O Ca Ca O O O O Pt Pt Pt O O O O Ca Ca O O O O Pt Pt Pt O O O O Ca Ca O O O O Pt Pt Pt O O O O Ca Ca O O O O Pt Pt Pt O O O O Ca Ca O O O O Pt Pt Pt O O O O Ca Ca O O O O Pt Pt Pt O O O O Ca Ca O O O O Pt Pt Pt O O O O Ca Ca O O O O Pt Pt Pt O O O O Ca Ca O O O O Pt Pt Pt O O O O Ca Si Pt Pt Si Si Pt Pt Si Si Pt Pt Si Si Pt Pt Si Si Pt Pt Si Si Pt Pt Si Si Pt Pt Si Si Pt Pt Si Si Pt Pt Si Si Pt Pt Si Si Pt Pt Si Si Pt Pt Si Si Pt Pt Si Si Pt Pt Si Si Pt Pt Si", "substrate_atoms": 130, "positions_from_the_learned_potential_A": [[6.22, 0.0, 6.57], [1.75, 1.01, 7.21], [4.47, 1.02, 7.21], [3.11, 3.38, 7.21], [0.0, 3.6, 7.29], [1.56, 2.7, 8.28], [3.11, 0.01, 8.28], [4.66, 2.7, 8.28], [3.11, 1.8, 9.27], [1.4, 4.41, 9.36], [4.82, 4.41, 9.36], [6.23, 1.98, 9.35], [0.0, 0.0, 10.54], [6.23, 3.6, 11.14], [1.72, 4.59, 12.29], [4.51, 4.59, 12.29], [0.0, 1.61, 12.29], [3.11, 1.8, 12.42], [4.67, 0.9, 13.38], [3.11, 3.6, 13.38], [1.56, 0.9, 13.38], [0.0, 0.0, 14.35], [4.51, 2.6, 14.48], [1.72, 2.6, 14.48], [3.11, 0.19, 14.48], [0.0, 3.6, 15.61], [3.11, 1.8, 16.26], [4.83, 2.79, 17.39], [1.39, 2.79, 17.39], [0.0, 5.21, 17.39], [3.11, 5.39, 17.52], [4.67, 4.49, 18.49], [0.0, 1.8, 18.49], [1.56, 4.49, 18.49], [0.0, 3.6, 19.45], [1.39, 0.8, 19.58], [4.83, 0.8, 19.58], [3.11, 3.78, 19.58], [3.11, 1.8, 20.71], [0.0, 0.0, 21.36], [1.72, 0.99, 22.5], [4.51, 0.99, 22.5], [3.11, 3.41, 22.5], [6.23, 3.6, 22.63], [1.56, 2.7, 23.59], [3.11, 0.0, 23.59], [4.67, 2.7, 23.59], [3.11, 1.8, 24.55], [1.39, 4.4, 24.68], [4.83, 4.4, 24.68], [6.23, 1.99, 24.68], [0.01, 10.78, 25.78], [0.0, 3.52, 26.41], [1.6, 4.76, 27.53], [4.35, 4.64, 27.5], [6.21, 1.52, 27.59], [2.41, 2.16, 27.4], [4.7, 0.93, 28.66], [2.94, 3.69, 28.56], [1.52, 0.96, 28.72], [0.61, 10.45, 30.2], [4.33, 2.7, 29.72], [1.81, 2.6, 29.95], [3.16, 0.52, 29.94], [6.19, 3.61, 30.86], [3.11, 5.4, 6.57], [4.86, 6.4, 7.21], [1.36, 6.41, 7.21], [0.0, 8.77, 7.21], [3.11, 8.99, 7.29], [4.68, 8.09, 8.28], [6.23, 5.4, 8.28], [1.55, 8.09, 8.28], [6.22, 7.2, 9.27], [4.52, 9.8, 9.36], [1.71, 9.8, 9.36], [3.11, 7.37, 9.35], [3.11, 5.4, 10.54], [3.11, 8.99, 11.14], [4.83, 9.98, 12.29], [1.39, 9.98, 12.29], [3.11, 7.0, 12.29], [6.23, 7.19, 12.42], [1.56, 6.29, 13.38], [0.0, 8.99, 13.38], [4.67, 6.29, 13.38], [3.11, 5.39, 14.35], [1.39, 8.0, 14.48], [4.83, 8.0, 14.48], [6.23, 5.58, 14.48], [3.11, 8.99, 15.61], [0.0, 7.19, 16.26], [1.72, 8.18, 17.39], [4.51, 8.18, 17.39], [3.11, 10.6, 17.39], [6.23, 10.79, 17.52], [1.56, 9.89, 18.49], [3.11, 7.19, 18.49], [4.67, 9.89, 18.49], [3.11, 8.99, 19.45], [4.51, 6.2, 19.58], [1.72, 6.2, 19.58], [6.23, 9.18, 19.58], [0.0, 7.19, 20.71], [3.11, 5.39, 21.36], [4.83, 6.39, 22.5], [1.39, 6.39, 22.5], [0.0, 8.8, 22.5], [3.11, 8.99, 22.63], [4.67, 8.09, 23.59], [0.0, 5.39, 23.59], [1.56, 8.09, 23.59], [0.0, 7.19, 24.55], [4.51, 9.79, 24.68], [1.72, 9.79, 24.68], [3.11, 7.38, 24.68], [3.08, 5.41, 25.69], [3.13, 9.04, 26.39], [4.89, 9.97, 27.73], [1.42, 9.95, 27.77], [2.99, 7.08, 27.64], [6.12, 7.26, 27.73], [1.45, 6.32, 28.72], [0.01, 8.97, 28.83], [4.54, 6.3, 28.63], [3.04, 5.45, 29.67], [1.12, 7.75, 30.23], [4.81, 7.87, 29.91], [6.09, 5.69, 29.85], [2.95, 9.13, 30.47], [1.39, 1.78, 44.63], [2.73, 3.58, 43.8], [5.38, 1.78, 43.7], [0.43, 3.58, 42.83], [3.51, 1.79, 42.14], [2.11, 3.59, 41.01], [5.85, 1.78, 40.93], [4.45, 3.58, 40.05], [1.39, 1.78, 39.27], [2.77, 3.57, 38.28], [5.25, 1.78, 38.24], [0.41, 3.57, 37.25], [3.54, 1.8, 36.46], [2.18, 3.62, 35.56], [5.89, 1.81, 35.48], [4.63, 3.68, 34.24], [1.11, 1.9, 33.54], [2.73, 3.43, 32.82], [5.04, 1.62, 32.72], [3.26, 1.99, 30.91], [1.39, 5.38, 44.63], [2.73, 7.17, 43.8], [5.38, 5.37, 43.7], [0.43, 7.17, 42.83], [3.51, 5.38, 42.14], [2.11, 7.18, 41.01], [5.85, 5.38, 40.93], [4.45, 7.17, 40.05], [1.39, 5.38, 39.27], [2.77, 7.17, 38.28], [5.25, 5.38, 38.24], [0.41, 7.16, 37.25], [3.57, 5.34, 36.48], [2.16, 7.13, 35.63], [5.95, 5.35, 35.55], [4.52, 7.2, 34.62], [1.41, 5.37, 33.48], [2.86, 7.22, 32.97], [5.34, 5.73, 32.88], [5.91, 7.11, 31.04], [1.39, 8.97, 44.63], [2.73, 10.77, 43.8], [5.38, 8.97, 43.7], [0.43, 10.77, 42.83], [3.51, 8.98, 42.14], [2.11, 10.78, 41.01], [5.85, 8.98, 40.93], [4.45, 10.77, 40.05], [1.39, 8.98, 39.27], [2.77, 10.77, 38.28], [5.25, 8.97, 38.24], [0.41, 10.76, 37.25], [3.54, 8.95, 36.53], [2.19, 10.72, 35.61], [5.94, 9.0, 35.54], [4.46, 10.7, 34.43], [1.38, 8.93, 33.66], [2.51, 0.12, 32.89], [5.35, 8.8, 32.8], [0.24, 10.66, 31.84]], "relaxed_positions_A": [[6.22, 0.0, 6.57], [1.75, 1.01, 7.21], [4.47, 1.02, 7.21], [3.11, 3.38, 7.21], [0.0, 3.6, 7.29], [1.56, 2.7, 8.28], [3.11, 0.01, 8.28], [4.66, 2.7, 8.28], [3.11, 1.8, 9.27], [1.4, 4.41, 9.36], [4.82, 4.41, 9.36], [6.23, 1.98, 9.35], [0.0, 0.0, 10.54], [6.23, 3.6, 11.14], [1.72, 4.59, 12.29], [4.51, 4.59, 12.29], [0.0, 1.61, 12.29], [3.11, 1.8, 12.42], [4.67, 0.9, 13.38], [3.11, 3.6, 13.38], [1.56, 0.9, 13.38], [0.0, 0.0, 14.35], [4.51, 2.6, 14.48], [1.72, 2.6, 14.48], [3.11, 0.19, 14.48], [0.0, 3.6, 15.61], [3.11, 1.8, 16.26], [4.83, 2.79, 17.39], [1.39, 2.79, 17.39], [0.0, 5.21, 17.39], [3.11, 5.39, 17.52], [4.67, 4.49, 18.49], [0.0, 1.8, 18.49], [1.56, 4.49, 18.49], [0.0, 3.6, 19.45], [1.39, 0.8, 19.58], [4.83, 0.8, 19.58], [3.11, 3.78, 19.58], [3.11, 1.8, 20.71], [0.0, 0.0, 21.36], [1.72, 0.99, 22.5], [4.51, 0.99, 22.5], [3.11, 3.41, 22.5], [6.23, 3.6, 22.63], [1.56, 2.7, 23.59], [3.11, 0.0, 23.59], [4.67, 2.7, 23.59], [3.11, 1.8, 24.55], [1.39, 4.4, 24.68], [4.83, 4.4, 24.68], [6.23, 1.99, 24.68], [0.03, 10.79, 25.86], [-0.03, 3.56, 26.44], [1.64, 4.58, 27.59], [4.32, 4.5, 27.51], [6.34, 1.58, 27.67], [2.6, 2.08, 27.51], [4.82, 1.0, 28.74], [2.99, 3.64, 28.68], [1.64, 0.96, 28.81], [0.92, 10.61, 30.41], [4.42, 2.74, 29.86], [1.91, 2.57, 30.1], [3.31, 0.53, 30.0], [6.3, 3.67, 30.88], [3.11, 5.4, 6.57], [4.86, 6.4, 7.21], [1.36, 6.41, 7.21], [0.0, 8.77, 7.21], [3.11, 8.99, 7.29], [4.68, 8.09, 8.28], [6.23, 5.4, 8.28], [1.55, 8.09, 8.28], [6.22, 7.2, 9.27], [4.52, 9.8, 9.36], [1.71, 9.8, 9.36], [3.11, 7.37, 9.35], [3.11, 5.4, 10.54], [3.11, 8.99, 11.14], [4.83, 9.98, 12.29], [1.39, 9.98, 12.29], [3.11, 7.0, 12.29], [6.23, 7.19, 12.42], [1.56, 6.29, 13.38], [0.0, 8.99, 13.38], [4.67, 6.29, 13.38], [3.11, 5.39, 14.35], [1.39, 8.0, 14.48], [4.83, 8.0, 14.48], [6.23, 5.58, 14.48], [3.11, 8.99, 15.61], [0.0, 7.19, 16.26], [1.72, 8.18, 17.39], [4.51, 8.18, 17.39], [3.11, 10.6, 17.39], [6.23, 10.79, 17.52], [1.56, 9.89, 18.49], [3.11, 7.19, 18.49], [4.67, 9.89, 18.49], [3.11, 8.99, 19.45], [4.51, 6.2, 19.58], [1.72, 6.2, 19.58], [6.23, 9.18, 19.58], [0.0, 7.19, 20.71], [3.11, 5.39, 21.36], [4.83, 6.39, 22.5], [1.39, 6.39, 22.5], [0.0, 8.8, 22.5], [3.11, 8.99, 22.63], [4.67, 8.09, 23.59], [0.0, 5.39, 23.59], [1.56, 8.09, 23.59], [0.0, 7.19, 24.55], [4.51, 9.79, 24.68], [1.72, 9.79, 24.68], [3.11, 7.38, 24.68], [3.07, 5.39, 25.73], [3.13, 9.02, 26.44], [4.83, 10.11, 27.63], [1.45, 10.01, 27.79], [2.94, 6.95, 27.55], [6.1, 6.6, 27.39], [1.4, 6.22, 28.64], [-0.1, 9.03, 28.67], [4.52, 6.19, 28.55], [3.01, 5.48, 29.73], [1.04, 7.79, 29.96], [4.74, 7.84, 29.71], [6.04, 5.67, 29.81], [2.86, 9.13, 30.29], [1.5, 1.78, 44.65], [2.84, 3.57, 43.82], [5.49, 1.77, 43.72], [0.54, 3.57, 42.85], [3.62, 1.78, 42.16], [2.22, 3.58, 41.03], [5.96, 1.78, 40.95], [4.56, 3.57, 40.07], [1.5, 1.78, 39.29], [2.88, 3.57, 38.3], [5.36, 1.78, 38.26], [0.52, 3.56, 37.27], [3.63, 1.73, 36.48], [2.26, 3.53, 35.64], [5.98, 1.79, 35.55], [4.8, 3.76, 34.22], [1.16, 1.99, 33.57], [2.85, 3.47, 32.93], [5.12, 1.7, 32.81], [3.36, 1.95, 31.02], [1.5, 5.37, 44.65], [2.84, 7.17, 43.82], [5.49, 5.37, 43.72], [0.54, 7.17, 42.85], [3.62, 5.38, 42.16], [2.22, 7.18, 41.03], [5.96, 5.38, 40.95], [4.56, 7.17, 40.07], [1.5, 5.38, 39.29], [2.88, 7.17, 38.3], [5.36, 5.37, 38.26], [0.52, 7.16, 37.27], [3.7, 5.26, 36.47], [2.3, 6.99, 35.64], [6.06, 5.35, 35.56], [4.65, 7.2, 34.62], [1.61, 5.44, 33.51], [3.0, 7.34, 32.97], [5.6, 5.9, 32.85], [5.89, 7.24, 30.88], [1.5, 8.97, 44.65], [2.84, 10.76, 43.82], [5.49, 8.96, 43.72], [0.54, 10.76, 42.85], [3.62, 8.97, 42.16], [2.22, 10.77, 41.03], [5.96, 8.97, 40.95], [4.56, 10.77, 40.07], [1.5, 8.97, 39.29], [2.88, 10.76, 38.3], [5.36, 8.97, 38.26], [0.52, 10.75, 37.27], [3.64, 8.87, 36.54], [2.3, 10.61, 35.66], [6.05, 8.96, 35.55], [4.61, 10.69, 34.46], [1.52, 9.05, 33.62], [2.65, 0.28, 33.0], [5.52, 8.82, 32.76], [0.35, 10.78, 31.91]], "largest_force_eV_per_A": 0.069}, "notes_on_the_results": {"warnings": ["The interface has rearranged, moving an atom of Si in PtSi by 3.8 Å. The work includes that, and another search could end elsewhere."]}, "run_times": ["structure search with the learned potential PET-MAD and D3 (190 atoms): 450 s on 16 vCPUs (Intel Xeon).", "r²SCAN+rVV10 potentials and edges of a bulk crystal in our DFT code (13 atoms): 8 s on 16 vCPUs (Intel Xeon).", "HSE06 band edges of a bulk crystal in our DFT code (13 atoms): 10 s on 16 vCPUs (AMD EPYC).", "r²SCAN+rVV10 relaxation of a slab in our DFT code, 3 runs (60 to 190 atoms): 57 to 1,627 s each on 16 vCPUs (AMD EPYC).", "r²SCAN+rVV10 single point of a slab in our DFT code (190 atoms): 344 s on 60 vCPUs (AMD EPYC).", "r²SCAN+rVV10 single point of a slab in our DFT code, 2 runs (60 to 130 atoms): 56 to 246 s each on 16 vCPUs (AMD EPYC)."]}